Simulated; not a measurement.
{"formula": "(H3O)Ga(H5O2)F5·2H2O", "space_group": "Pc", "property": "orbital make-up of the electronic states", "method": {"name": "r²SCAN+rVV10, with Löwdin's projections of the states", "program": "our DFT code", "known_error": "In our tests on 61 crystals, our DFT code and VASP agreed within 0.05 eV on a centre and 1 point on a share nine times in ten, but another choice of orbitals often changes a share by 10 to 60% of itself, and typically moves a centre by 0.1 eV, or by 0.3 for an early metal's d and 0.7 for a metal's p."}, "notes": ["Our DFT code projects the states on free atoms' orbitals, made orthogonal by Löwdin's method, and our own script averages over energy, so counts and shares are approximate.", "A shell's centre is the mean energy of the middle 80% of its filled states, over all its element's atoms, and its marks are the means around their 10% and 90% points. Its count includes its share of the bonds, so a formally empty shell has one too.", "What a shell has below the lowest energy that is counted, as in the 2s bands of N, O and F, is left out, so its count can be short.", "Energies are from the valence-band top, and states are counted down to −12 eV, or −17 for Ga 4s. A shell may have gaps between its marks, so its centre is a mean and needn't be a level. Weight in a distant band can pull a mark far out, and the centre too.", "The shares of the highest filled and the lowest empty state are means over any states that are degenerate with them. Those within 0.3 eV can differ, since a flatter band nearby can outweigh that state.", "The rest of the states lies in shells that aren't named, such as most elements' outer s, or in no orbital, as between the atoms.", "The remaining notes are on the crystal's structure and ground state.", "The gap in r²SCAN+rVV10 is typically 20 to 30% too narrow, by our tests."], "structure": {"cell": {"a": 7.812, "b": 3.818, "c": 13.468, "beta": 108.34}, "sites": [["Ga", "2a", -0.0009, 0.0123, -0.0009], ["O", "2a", 0.1474, 0.3904, 0.7833], ["O", "2a", 0.4631, 0.3197, 0.167], ["O", "2a", 0.4977, 0.3601, 0.504], ["O", "2a", 0.5264, 0.314, 0.8242], ["O", "2a", 0.8444, 0.3942, 0.2145], ["H", "2a", 0.1669, 0.2294, 0.7304], ["H", "2a", 0.166, 0.2516, 0.8482], ["H", "2a", 0.3406, 0.2122, 0.1508], ["H", "2a", 0.3926, 0.204, 0.4806], ["H", "2a", 0.4759, 0.451, 0.1043], ["H", "2a", 0.4921, 0.4812, 0.2369], ["H", "2a", 0.5146, 0.4329, 0.8864], ["H", "2a", 0.6059, 0.2122, 0.5228], ["H", "2a", 0.6481, 0.2122, 0.8435], ["H", "2a", 0.8295, 0.2518, 0.1507], ["H", "2a", 0.8305, 0.2322, 0.269], ["H", "2a", 0.9958, 0.5051, 0.2488], ["F", "2a", 0.0015, 0.4849, 0.5007], ["F", "2a", 0.163, 0.0213, 0.1359], ["F", "2a", 0.1989, 0.0236, 0.9494], ["F", "2a", 0.8024, 0.018, 0.0507], ["F", "2a", 0.8407, 0.02, 0.8626]], "relaxed_in": "r²SCAN+rVV10", "starting_structure": "a guess, made by putting other elements into another crystal's structure, and relaxing or resizing it with learned potentials"}, "values": {"filled_shells": {"Ga 4s": {"electrons_per_atom": 0.4, "centre_eV": -5.58, "lower_mark_eV": -6.7, "upper_mark_eV": -3.7}, "Ga 4p": {"electrons_per_atom": 0.6, "centre_eV": -3.39, "lower_mark_eV": -5.2, "upper_mark_eV": -2.0}, "O 2p": {"electrons_per_atom": 5.0, "centre_eV": -3.15, "lower_mark_eV": -6.7, "upper_mark_eV": -0.3}, "H 1s": {"electrons_per_atom": 0.4, "centre_eV": -6.17, "lower_mark_eV": -6.9, "upper_mark_eV": -3.5}, "F 2p": {"electrons_per_atom": 5.6, "centre_eV": -1.92, "lower_mark_eV": -4.5, "upper_mark_eV": -0.9}}, "shares_within_0.3_eV_of_the_valence_band_top_percent": {"O 2p": 95, "F 2p": 3, "the rest": 1}, "shares_within_0.3_eV_of_the_conduction_band_bottom_percent": {"H 1s": 37, "Ga 4s": 31, "F 2p": 5, "O 2p": 2, "Ga 4p": 1, "the rest": 25}, "shares_of_the_highest_filled_state_percent": {"O 2p": 96, "F 2p": 3, "the rest": 1}, "shares_of_the_lowest_empty_state_percent": {"H 1s": 39, "Ga 4s": 30, "F 2p": 4, "O 2p": 1, "the rest": 26}}, "ground_state": {"method": "r²SCAN+rVV10", "program": "our DFT code", "energy_above_hull_meV_per_atom": 2, "magnetic_order": "none"}, "run_times": {"this_property": ["Our DFT code, r²SCAN+rVV10 single point with density of states (46 atoms, 84 k-points, 600-point k-mesh for the density of states): 78 s on 16 vCPUs (AMD EPYC)."]}}